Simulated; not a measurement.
{"subject": "Segregation of C to the Σ7 (321)[-111] symmetric tilt boundary of Ir (fcc)", "series": ["Guests at the Σ7 (321)[-111] symmetric tilt boundary of Ir (fcc), in which the guest changes", "C at the grain boundaries of Ir (fcc), in which the boundary changes", "C at the Σ7 (321)[-111] symmetric tilt boundary of fcc metals, in which the host changes"], "method": "Plane-wave PAW r²SCAN, at a cutoff of 570 eV, with no spin–orbit coupling, zero-point energy or entropy. The periodic cell has 144 sites and one guest for every 0.83 nm² of the boundary, 8.6 Å from its images. Its size is fixed, and its second boundary, whose atoms are held, is 12.6 Å away. The learned potential PET-MAD proposed forms at the boundary from 62 starts. r²SCAN relaxed 7 of those forms, mostly the likeliest to be lowest. The perfect crystal, in a cell of 108 sites, was searched likewise. The starts had the guest both on sites and in holes, and an atom that it replaces goes to the perfect crystal. A guest beside a vacancy wasn't tried, and a large one may lie lower there. Relaxations ran to 0.015 eV/Å, looser than the program's default, on 5 k-points with a Gaussian smearing of 0.25 eV. Each energy is a single point on 29 k-points, at a smearing of 0.15 eV, with a search for lower electronic states, extrapolated to no smearing. In those the program solves a few k-points and interpolates to the rest, which isn't its default, and the search's trials take a coarser mesh. The other cells' meshes are about as dense. The other methods are such single points on r²SCAN's lowest structures, scaled to their own volume of Ir: PBEsol (390 eV, lengths × 0.9959) and RPBE (390 eV, lengths × 1.011). Neighbours are an element's atoms up to 1.25 times as far as its nearest. A segregation energy is a form's energy less that of the guest's lowest form in the perfect crystal, so a negative one means that the boundary binds it. Whether the guest would dissolve or precipitate isn't tested.", "known_errors": "In our tests on 14 cases in metals, twice the area moved the lowest segregation energy by 0.04 eV on average (6% of the mean size, and at most 0.20 eV), and the change in the work of separation by 0.05 eV on average (5% of the mean size, and at most 0.39 eV). Harder searches on other potentials found a form over 0.05 eV lower, in the bulk or at the boundary, in none of 40 random cases, and on the faces in 1 of 40.", "lab_check": "This sort missed its lab check, of segregation energies in metals. Differences between guests' enthalpies in one metal were off by 0.43 eV, or 139% of their measured size. The median of three of our higher-energy boundaries stood for a polycrystal. Ours is the lowest site's energy at 0 K, while a measurement is made hot, and averages over many sites.", "clean_boundary": {"method": "r²SCAN", "crystal": "fcc", "sigma": 7, "disorientation_deg": 38.21, "energy_J_m2": 1.521, "excess_volume_A": 0.28, "work_of_separation_J_m2": 4.77, "roomiest_hole_radius_A": 2.17, "roomiest_hole_radius_in_the_bulk_A": 1.92, "repeat_in_coincidence_cells": 1, "found_by": "A search of 1,725 trials on interatomic potentials, ranked by the learned PET-MAD, varied the grains' slide, the boundary's number of atoms and its repeat, at the crystal's composition. r²SCAN relaxed the lowest candidates, and this is the lowest of those that ended soundly, or the simplest that ties with it."}, "in_the_perfect_crystal": [{"form": "interstitial", "r²SCAN": {"nearest_site_of_the_clean_cell_A": 1.92, "guest_to_neighbours_A": {"Ir": [2.03, 2.03, 2.03, 2.03, 2.03, 2.03]}, "guest_Voronoi_volume_A3": 8.4, "largest_move_of_the_host_A": 0.11, "guest_Bader_charge_e": -0.67}}, {"form": "off its site, with one Ir site left empty 1.9 Å away", "r²SCAN": {"site_without_the_guest": {"neighbours": "12 Ir at a mean 2.72 Å", "Voronoi_volume_A3": 14.2}, "guest_off_that_site_A": 1.86, "guest_to_neighbours_A": {"Ir": [1.99, 1.99, 1.99, 1.99, 2.05]}, "guest_Voronoi_volume_A3": 11.3, "largest_move_of_the_host_A": 0.08, "guest_Bader_charge_e": -0.59, "above_the_lowest_eV": 0.56}}], "at_the_boundary": [{"form": "interstitial, 0.9 Å from the plane", "such_places_per_nm2": 7.23, "r²SCAN": {"nearest_site_of_the_clean_cell_A": 1.81, "guest_to_neighbours_A": {"Ir": [1.98, 1.99, 2.0, 2.02, 2.05]}, "guest_Voronoi_volume_A3": 10.2, "largest_move_of_the_host_A": 0.21, "guest_Bader_charge_e": -0.58, "segregation_energy_eV": -1.45}}, {"form": "interstitial, 0.4 Å from the plane", "such_places_per_nm2": 7.23, "r²SCAN": {"nearest_site_of_the_clean_cell_A": 1.76, "guest_to_neighbours_A": {"Ir": [1.96, 1.98, 1.99, 2.02, 2.23]}, "guest_Voronoi_volume_A3": 10.5, "largest_move_of_the_host_A": 0.26, "guest_Bader_charge_e": -0.59, "segregation_energy_eV": -1.32}}, {"form": "interstitial, 0.3 Å from the plane", "such_places_per_nm2": 7.23, "r²SCAN": {"nearest_site_of_the_clean_cell_A": 1.86, "guest_to_neighbours_A": {"Ir": [2.03, 2.04, 2.06, 2.07, 2.08]}, "guest_Voronoi_volume_A3": 10.2, "largest_move_of_the_host_A": 0.18, "guest_Bader_charge_e": -0.57, "segregation_energy_eV": -0.98}}, {"form": "interstitial, 0.2 Å from the plane", "such_places_per_nm2": 7.23, "r²SCAN": {"nearest_site_of_the_clean_cell_A": 1.64, "guest_to_neighbours_A": {"Ir": [1.94, 1.98, 2.0, 2.02, 2.1]}, "guest_Voronoi_volume_A3": 10.3, "largest_move_of_the_host_A": 0.34, "guest_Bader_charge_e": -0.61, "segregation_energy_eV": -0.7}}, {"form": "interstitial, 0.7 Å from the plane", "such_places_per_nm2": 7.23, "r²SCAN": {"nearest_site_of_the_clean_cell_A": 1.92, "guest_to_neighbours_A": {"Ir": [2.05, 2.05, 2.07, 2.11, 2.19, 2.51]}, "guest_Voronoi_volume_A3": 10.0, "largest_move_of_the_host_A": 0.16, "guest_Bader_charge_e": -0.57, "segregation_energy_eV": -0.67}}, {"form": "off its site, 0.9 Å from the plane, with one Ir site (the roomiest) left empty 3.2 Å away", "such_places_per_nm2": 7.23, "r²SCAN": {"site_without_the_guest": {"neighbours": "10 Ir at a mean 2.72 Å", "Voronoi_volume_A3": 15.6}, "guest_off_that_site_A": 3.23, "guest_to_neighbours_A": {"Ir": [1.96, 1.97, 2.03, 2.06]}, "guest_Voronoi_volume_A3": 11.4, "largest_move_of_the_host_A": 1.24, "guest_Bader_charge_e": -0.45, "segregation_energy_eV": -0.56}}], "lowest_form": {"segregation_energy_eV": {"r²SCAN": -1.45, "PBEsol": -1.38, "RPBE": -1.28}, "agreement": "The methods agree on the sign. In r²SCAN, PBEsol and RPBE the boundary binds the guest. They span 0.17 eV, or 12% of the largest."}, "cohesion": {"method": "The cell is parted at the weakest cut that was found for the clean boundary (others may be as weak) by 13 Å of vacuum, with a dipole correction, and relaxed. The change in the work of separation is the guest's energy on the faces less that in its lowest form at the boundary (Rice and Wang's measure), so a positive one strengthens it and a negative one embrittles it. This is ideal brittle parting, with no plasticity, and it matters only as far as the guest gathers there. r²SCAN relaxed 3 of the potential's forms on the faces.", "lab_check": "This sort passed its lab check, of the sign of a guest's effect on cohesion in metals. Most of those measurements are loose, and the size of the change is unchecked.", "with_the_guest_in_its_lowest_form_on_or_just_under_either_face": {"form": "added, in the outermost plane of a face", "r²SCAN": {"guest_to_neighbours_A": {"Ir": [1.94, 1.95, 2.04, 2.13]}, "largest_move_of_the_host_A": 0.17, "guest_Bader_charge_e": -0.54, "change_in_work_function_eV": 0.1, "segregation_energy_eV": -2.61}, "change_in_work_of_separation_eV_per_guest": {"r²SCAN": -1.16, "PBEsol": -1.13, "RPBE": -1.06}, "at_this_coverage": {"r²SCAN": {"J_m2": -0.22, "percent_of_the_clean_work": -4.7}}, "agreement": "The methods agree on the sign. In r²SCAN, PBEsol and RPBE it lowers the work of separation of the boundary. They span 0.10 eV, or 9% of the largest."}, "with_the_guest_left_where_that_cut_finds_it": "the same form"}, "structure": {"about": "The lowest form at the boundary, relaxed in r²SCAN, in Å, from the guest outwards. The boundary is normal to z.", "cell": [[8.88, -4.153, 0.0], [2.22, 8.306, 0.0], [0.0, 0.0, 25.233]], "atoms": "C 0.00 0.00 0.00; Ir 0.01 -0.07 1.98; Ir -1.14 1.25 -1.04; Ir -1.11 -1.55 -0.59; Ir 1.19 -0.31 -1.60; Ir 1.26 1.56 0.41; Ir -2.14 1.49 1.48; Ir 0.12 -2.66 1.48; Ir 3.31 -0.13 0.01; Ir 1.17 -2.98 -1.04; Ir -1.09 -0.59 -3.15; Ir 1.16 2.41 -2.11; Ir -3.41 -0.15 0.02; Ir 2.30 -1.41 2.34; Ir 0.06 2.76 2.35; Ir 2.30 1.21 2.89; Ir -2.18 -0.28 3.42; Ir 1.07 4.06 -0.03; Ir -3.26 -2.67 0.37; Ir -3.29 0.91 -2.58; Ir -3.32 -1.77 -2.09; Ir -1.08 3.86 -1.58; Ir -3.28 2.75 -0.48; Ir 1.15 -2.07 -3.60; Ir 0.04 -1.78 3.93; Ir -1.07 2.09 -3.62; Ir -1.08 -3.26 -2.62; Ir 3.36 0.90 -2.57; Ir 3.37 -1.77 -2.07; Ir 1.13 0.62 -4.16; Ir 3.43 -2.66 0.38; Ir 3.40 2.75 -0.50; Ir 0.04 0.93 4.46; Ir -2.15 -2.94 2.88; Ir -2.29 4.01 1.82; Ir 4.55 1.50 1.47; Ir -2.18 2.40 3.91; Ir 2.17 -4.29 1.83; Ir -4.37 -1.40 2.33; Ir -4.38 1.20 2.88; Ir 2.26 -0.58 4.93; Ir 0.04 -4.43 3.41; Ir 4.48 -0.28 3.41; Ir -1.07 -2.36 -5.15; Ir -3.30 3.57 -3.10; Ir -3.31 -0.86 -4.65; Ir 1.15 -4.75 -3.11; Ir 3.36 -4.44 -1.58; Ir -1.09 0.30 -5.69; Ir 3.36 -0.87 -4.65; Ir 1.14 3.28 -4.66; Ir 2.27 -3.24 4.41; Ir 0.03 3.58 4.93; Ir -2.18 -2.06 5.44; Ir 2.26 2.10 5.44; Ir -3.29 1.80 -5.14; Ir -3.29 5.36 -1.05; Ir 1.14 -1.19 -6.17; Ir -2.19 0.62 5.98; Ir 3.37 1.79 -5.14; Ir 3.36 -3.54 -4.14; Ir -1.09 4.76 -4.15; Ir 4.49 2.40 3.91; Ir 0.03 -0.86 6.49; Ir -4.40 -0.58 4.93; Ir -5.52 -2.07 -3.61; Ir -1.08 2.97 -6.18; Ir 1.14 1.49 -6.68; Ir 0.03 -3.55 5.98; Ir 1.13 -3.85 -5.68; Ir -2.17 5.07 4.40; Ir 0.05 1.81 6.98; Ir -4.40 2.09 5.44; Ir 4.47 0.62 5.97; Ir -2.19 3.29 6.48; Ir 2.26 -2.35 6.96; Ir 2.25 0.30 7.51; Ir -3.30 -2.66 -6.67; Ir -3.30 0.01 -7.21; Ir -1.08 -1.47 -7.72; Ir 3.36 -2.66 -6.67; Ir -3.31 4.45 -5.68; Ir 3.36 0.01 -7.21; Ir -2.18 -1.18 7.99; Ir -1.08 -4.14 -7.21; Ir -1.09 1.19 -8.24; Ir 2.25 -5.02 6.48; Ir -4.39 -2.35 6.96; Ir -4.41 0.31 7.51; Ir 0.03 4.46 7.51; Ir -3.30 2.69 -7.72; Ir 1.13 -0.30 -8.73; Ir 3.36 -5.34 -6.16; Ir 2.26 2.97 8.00; Ir 1.13 -2.96 -8.24; Ir 3.36 2.68 -7.72; Ir -2.18 1.50 8.50; Ir 0.04 -2.66 8.50; Ir 0.03 0.01 9.04; Ir 4.48 -1.18 7.99; Ir -1.09 3.86 -8.73; Ir 1.14 2.39 -9.24; Ir 4.48 1.49 8.50; Ir 2.26 -1.47 9.54; Ir 0.04 2.69 9.55; Ir -3.30 -1.77 -9.24; Ir 3.36 -1.77 -9.24; Ir -2.19 4.17 9.03; Ir 2.25 -4.14 9.03; Ir -1.11 -3.25 -9.74; Ir 3.33 0.90 -9.74; Ir -3.33 0.90 -9.74; Ir 3.35 -4.45 -8.73; Ir -3.31 5.35 -8.24; Ir -1.10 -0.65 -10.30; Ir 2.24 1.19 10.07; Ir -4.40 -1.47 9.54; Ir -2.20 -2.96 10.07; Ir -2.20 -0.29 10.56; Ir 1.25 -1.90 -10.82; Ir -4.42 1.19 10.07; Ir -0.97 2.25 -10.82; Ir 0.04 -1.76 11.06; Ir 1.08 0.61 -11.17; Ir -3.32 3.50 -10.30; Ir 1.12 -4.80 -10.30; Ir 0.02 -4.44 10.56; Ir 4.46 -0.29 10.56; Ir -2.19 2.39 11.07; Ir 0.00 0.90 11.57; Ir 4.48 2.39 11.06; Ir 3.30 -3.54 -11.17; Ir -1.14 4.77 -11.17; Ir 2.22 -3.25 11.57; Ir -5.41 -1.90 -10.82; Ir 2.23 -0.65 12.13; Ir -2.25 0.61 -12.24; Ir 0.01 3.50 12.13; Ir -0.03 -3.54 -12.24; Ir -2.22 5.05 11.57; Ir -2.08 -1.90 -12.59; Ir -4.43 -0.65 12.13; Ir 2.36 2.25 -12.59; Ir 4.41 0.61 -12.24; Ir -4.30 2.25 -12.59"}, "run_times": ["relaxations with the learned potential PET-MAD, which propose the guest's sites, 3 runs (108 to 144 atoms): 80 to 587 s each on 16 vCPUs (AMD EPYC).", "r²SCAN relaxation, 4 runs (108 to 109 atoms): 135 to 255 s each on 8 vCPUs (AMD EPYC).", "r²SCAN single point, with a search for lower electronic states, in the DFT code, 8 runs (108 to 145 atoms): 302 to 2,128 s each on 16 vCPUs (AMD EPYC, Intel Xeon).", "r²SCAN single point, with a search for lower electronic states, in the DFT code, 5 runs (108 to 145 atoms): 42 to 112 s each on one H200.", "PBEsol stresses of the perfect crystal, for its lattice, in the DFT code (1 atoms): 5 s on 16 vCPUs (AMD EPYC).", "PBEsol single point, with a search for lower electronic states, in the DFT code (109 atoms): 22 s on one H100.", "PBEsol single point, with a search for lower electronic states, in the DFT code, 5 runs (108 to 145 atoms): 19 to 34 s each on one H200.", "RPBE stresses of the perfect crystal, for its lattice, in the DFT code (1 atoms): 5 s on 16 vCPUs (AMD EPYC).", "RPBE single point, with a search for lower electronic states, in the DFT code, 6 runs (108 to 145 atoms): 21 to 39 s each on one H200.", "r²SCAN relaxation, 9 runs (144 to 145 atoms): 413 to 1,123 s each on 16 vCPUs (AMD EPYC, Intel Xeon).", "r²SCAN relaxation, 7 runs (144 to 145 atoms): 20 to 28 s each on one H200."]}